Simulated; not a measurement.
{"series": "Pairs of an interstitial H with a defect on a site of Si in zircon-type ZrSiO4, at the charge 0", "what_changes": "the partner", "about": "These values are gathered from the members' own records, and the series may have further members that aren't given here. A pair of members is compared in the methods that have both. The methods disagree on it if two put it in opposite orders, each by more than any stated margin, and it's otherwise too close to tell if one is within that margin. Signs are counted likewise. A percentage is null where the mean size is within the margin. Agreement between methods doesn't show that they're right.", "quantities": [{"quantity": "the relaxation volume, in Å³", "methods_and_checks": ["Plane-wave PAW DFT, from supercells' stresses, with each method on its own lattice. Against measurements, and as a share of their mean size, HSE06 missed the volumes of 12 dopants in Si, Ge, GaAs and diamond by 20% on average, the pressure shifts of 16 levels in Si, Ge, GaAs and InP by 19%, and the traceless dipoles of 6 defects in Si and diamond by 26%, with every clear sign right. Most of those levels' shifts are largely the band's own. No other host was checked, and so no oxide or nitride."], "members": [{"member": "Al on a site of Si", "HSE06": 5.6, "DD-r²SCAN": 5.5, "r²SCAN": 5.7, "HSEsol": 5.3}, {"member": "P on a site of Si", "HSE06": 0.1, "DD-r²SCAN": 0.0, "r²SCAN": 0.2}], "agreement": {"margin": 0.7, "all methods": {"on_each_member's_sign": {"agree": 1, "disagree": 0, "too_close_to_tell": 1}, "on_each_pair's_order": {"agree": 1, "disagree": 0}}, "DD-r²SCAN against HSE06": {"on_each_member's_sign": {"agree": 1, "disagree": 0, "too_close_to_tell": 1}, "on_each_pair's_order": {"agree": 1, "disagree": 0}, "mean_difference": -0.1, "mean_absolute_difference_as_percent_of_the_mean_size": 3.5, "mean_absolute_difference_in_changes_between_members_as_percent_of_their_mean_size": 0.0}, "r²SCAN against HSE06": {"on_each_member's_sign": {"agree": 1, "disagree": 0, "too_close_to_tell": 1}, "on_each_pair's_order": {"agree": 1, "disagree": 0}, "mean_difference": 0.1, "mean_absolute_difference_as_percent_of_the_mean_size": 3.5, "mean_absolute_difference_in_changes_between_members_as_percent_of_their_mean_size": 0.0}}}]}